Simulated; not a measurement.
{"subject": "Diffusion of N along the Σ7 (0001) twist boundary of Ru (hcp)", "series": ["Solutes and the host's own atoms diffusing along the Σ7 (0001) twist boundary of Ru (hcp), in which the moving element changes", "Diffusion of N along grain boundaries of Ru (hcp), in which the boundary changes", "Diffusion of N along the Σ7 (0001) twist boundary of metals, in which the host changes"], "method": "Plane-wave PAW r²SCAN, at a cutoff of 510 eV, with no spin–orbit coupling, zero-point energy, tunnelling or entropy. The periodic cell has 252 sites and one defect, 12.4 Å from its images. Its size is fixed, as are the atoms at its second boundary, 12.9 Å away. The perfect crystal's cell has 96 sites, and meshes that are about as dense. A learned potential proposed the defect's forms and the hops between them, some of several atoms at once, within about 4.5 Å of the boundary. An optimiser of ours then relaxed on r²SCAN's forces the forms that might be lowest, and the forms and saddles of the lowest routes, aiming at 0.03 eV/Å, on 4 k-points and with a Gaussian smearing of 0.25 eV. Those runs had no spin. Hops in which atoms pass from site to site in a ring round the cell were left out. Each relaxed hop was traced from end to end, in steps that move no atom by more than about 1 Å, so a short one may have no points but its ends and its top. No frequencies were calculated. Each energy is a single point on 20 k-points, with a search for lower electronic states, extrapolated from a smearing of 0.15 eV. There the program solves a few k-points and interpolates to the rest, and the search's trials take a coarser mesh. The other methods are such single points on r²SCAN's deciding structures, on 20 k-points, scaled to their own volume of Ru: PBEsol (480 eV, lengths × 0.9954) and RPBE (480 eV, lengths × 1.0116). Lengths, charges and moments are r²SCAN's. A route is a chain of hops that carries N on without end, at least partly along the named direction, and its migration barrier is its highest point over that defect's lowest form. Each activation energy counts from the lowest state in its own cell, so where the boundary binds the mover it can have a higher one than the crystal and still carry more. An activation energy adds the cost of forming that defect from the lowest state of N in the same cell, with the host's atoms taken from or given to the perfect crystal. N was made to travel only as an interstitial.", "known_errors": "In random cases without a gap, a second search, twice as hard and on another potential, changed the easiest direction's value by 0.03 eV on average (2% of the mean value), and by over 0.1 eV in 4 of 32, and the other direction's by 0.02 eV on average (1% of the mean value), and by over 0.1 eV in 3 of 32. In tests, mostly of metals' grain boundaries, a new search in a cell of about twice the area changed the easiest direction's value by 0.15 eV on average (8% of the mean value), and by over 0.1 eV in 7 of 12, and the other direction's by 0.13 eV on average (6% of the mean value), and by over 0.1 eV in 3 of 11. One ordered boundary or interface at 0 K isn't a real one, which is more disordered and has many routes.", "lab_check": "This sort missed its lab check, of activation energies in metals. Differences between guests in one metal were off by 0.41 eV, or 148% of their measured size. Differences between metals' self-diffusion were off by 0.50 eV, or 54% of their measured size. Most guests' measurements are of the triple product, which includes segregation, and were compared with the route's top over the guest in the perfect crystal. The median of three of our higher-energy boundaries stood for a polycrystal. Each was taken in its easiest direction, though a real polycrystal needs the harder ones too.", "clean_boundary": {"method": "r²SCAN", "crystal": "hcp", "sigma": 7, "disorientation_deg": 21.79, "energy_J_m2": 1.159, "excess_volume_A": 0.14, "work_of_separation_J_m2": 4.52, "roomiest_hole_radius_A": 1.98, "roomiest_hole_radius_in_the_bulk_A": 1.89, "repeat_in_coincidence_cells": 1, "found_by": "A search of 5,149 trials on interatomic potentials, ranked by the learned PET-MAD, varied the grains' slide, the boundary's number of atoms and its repeat, at the crystal's composition. r²SCAN relaxed the lowest candidates, and this is the lowest of those that ended soundly, or the simplest that ties with it. Another form lies within 3% of its energy."}, "in_the_perfect_crystal": [{"defect": "N on a site", "searched": {"PET-MAD": {"starts": 7, "forms": 3}, "r²SCAN": {"forms": 1}}, "forms": [{"form": "A", "N": {"neighbours_A": {"Ru": [1.98, 1.98, 1.98, 1.98, 2.05]}, "next_atom_beyond_those_A": 3.24, "Voronoi_volume_A3": 11.2, "from_the_nearest_Ru_site_A": 1.76, "Bader_charge_e": -1.04}, "over_the_lowest_form_eV": {"r²SCAN": 0.0}}], "lowest_form_over_the_lowest_state_of_N_here_eV": {"r²SCAN": 1.59, "PBEsol": 1.79, "RPBE": 1.47}}, {"defect": "N as an interstitial", "searched": {"PET-MAD": {"starts": 23, "forms": 2, "paths": 15}, "r²SCAN": {"forms": 2, "paths": 2, "further_tops_looked_at": 1}}, "forms": [{"form": "A", "N": {"neighbours_A": {"Ru": [2.01, 2.01, 2.01, 2.01, 2.01, 2.01]}, "next_atom_beyond_those_A": 3.35, "Voronoi_volume_A3": 8.1, "Bader_charge_e": -1.13}, "over_the_lowest_form_eV": {"r²SCAN": 0.0}}], "lowest_form_over_the_lowest_state_of_N_here_eV": {"r²SCAN": 0.0, "PBEsol": 0.0, "RPBE": 0.0}, "main_hops": [{"hop": 1, "between_forms": ["A", "A"], "atoms_that_move_A": [["N", 2.13]], "N_at_the_top": {"neighbours_A": {"Ru": [1.81, 1.82, 1.82]}, "next_atom_beyond_those_A": 2.66, "Voronoi_volume_A3": 9.3, "Bader_charge_e": -0.94}, "top_over_its_two_ends_eV": {"r²SCAN": [1.01, 1.01]}, "top_over_the_lowest_form_eV": {"r²SCAN": 1.01}}], "lowest_route_in_any_direction": {"hops_in_a_repeat": 2, "repeat_A": 4.26, "highest_hop": 1, "migration_barrier_eV": {"r²SCAN": 1.01, "PBEsol": 1.06, "RPBE": 0.88}}}], "at_the_boundary": [{"defect": "N on a site", "searched": {"PET-MAD": {"starts": 22, "forms": 8}, "r²SCAN": {"forms": 1}}, "forms": [{"form": "A", "N": {"height_A": 2.08, "neighbours_A": {"Ru": [1.92, 1.96, 1.96, 1.97]}, "next_atom_beyond_those_A": 2.89, "Voronoi_volume_A3": 10.2, "from_the_nearest_Ru_site_A": 0.91, "Bader_charge_e": -0.95}, "host_atoms_well_off_their_sites": 1, "over_the_lowest_form_eV": {"r²SCAN": 0.0}}], "lowest_form_over_the_lowest_state_of_N_here_eV": {"r²SCAN": 1.65, "PBEsol": 1.78, "RPBE": 1.52}}, {"defect": "N as an interstitial", "searched": {"PET-MAD": {"starts": 73, "forms": 19, "paths": 101}, "r²SCAN": {"forms": 3, "paths": 5}}, "forms": [{"form": "A", "N": {"height_A": 0.0, "neighbours_A": {"Ru": [1.96, 1.96, 2.05, 2.05, 2.15, 2.16]}, "next_atom_beyond_those_A": 3.2, "Voronoi_volume_A3": 9.1, "Bader_charge_e": -1.09}, "over_the_lowest_form_eV": {"r²SCAN": 0.0}}, {"form": "B", "N": {"height_A": 0.22, "neighbours_A": {"Ru": [1.91, 1.95, 1.96, 1.98, 2.13]}, "next_atom_beyond_those_A": 2.61, "Voronoi_volume_A3": 8.9, "Bader_charge_e": -1.07}, "over_the_lowest_form_eV": {"r²SCAN": 0.41}}, {"form": "C", "N": {"height_A": 0.47, "neighbours_A": {"Ru": [1.87, 1.88, 1.88, 1.88]}, "next_atom_beyond_those_A": 2.88, "Voronoi_volume_A3": 9.9, "Bader_charge_e": -1.01}, "over_the_lowest_form_eV": {"r²SCAN": 0.83}}], "lowest_form_over_the_lowest_state_of_N_here_eV": {"r²SCAN": 0.0, "PBEsol": 0.0, "RPBE": 0.0}, "main_hops": [{"hop": 1, "between_forms": ["B", "B"], "atoms_that_move_A": [["N", 1.03]], "N_at_the_top": {"height_A": 0.0, "neighbours_A": {"Ru": [1.92, 1.92, 1.96, 1.97]}, "next_atom_beyond_those_A": 2.42, "Voronoi_volume_A3": 9.0, "Bader_charge_e": -1.05}, "top_over_its_two_ends_eV": {"r²SCAN": [0.29, 0.29]}, "top_over_the_lowest_form_eV": {"r²SCAN": 0.69}}, {"hop": 2, "between_forms": ["A", "B"], "atoms_that_move_A": [["N", 2.33]], "N_at_the_top": {"height_A": 0.12, "neighbours_A": {"Ru": [1.87, 1.87, 1.99, 2.15, 2.15]}, "next_atom_beyond_those_A": 2.58, "Voronoi_volume_A3": 9.0, "Bader_charge_e": -1.07}, "top_over_its_two_ends_eV": {"r²SCAN": [1.31, 0.9]}, "top_over_the_lowest_form_eV": {"r²SCAN": 1.31}}, {"hop": 3, "between_forms": ["B", "C"], "atoms_that_move_A": [["N", 1.87]], "N_at_the_top": {"height_A": 0.21, "neighbours_A": {"Ru": [1.85, 1.86, 1.87]}, "next_atom_beyond_those_A": 2.3, "Voronoi_volume_A3": 9.4, "Bader_charge_e": -1.02}, "top_over_its_two_ends_eV": {"r²SCAN": [1.25, 0.83]}, "top_over_the_lowest_form_eV": {"r²SCAN": 1.66}}], "lowest_route_along_[3-1-20]": {"hops_in_a_repeat": 5, "repeat_A": {"[3-1-20]": 6.19, "[-15-40]": 3.58}, "highest_hop": 3, "migration_barrier_eV": {"r²SCAN": 1.66, "PBEsol": 1.76, "RPBE": 1.49}}, "lowest_route_along_[-15-40]": {"hops_in_a_repeat": 5, "repeat_A": {"[3-1-20]": 6.19, "[-15-40]": 3.58}, "highest_hop": 3, "migration_barrier_eV": {"r²SCAN": 1.66, "PBEsol": 1.76, "RPBE": 1.49}}}], "result": {"in the perfect crystal": {"carried_in_r²SCAN_by": "N as an interstitial", "activation_energy_eV": {"r²SCAN": 1.01, "PBEsol": 1.06, "RPBE": 0.88}}, "along [3-1-20]": {"carried_in_r²SCAN_by": "N as an interstitial", "activation_energy_eV": {"r²SCAN": 1.66, "PBEsol": 1.76, "RPBE": 1.49}}, "along [-15-40]": {"carried_in_r²SCAN_by": "N as an interstitial", "activation_energy_eV": {"r²SCAN": 1.66, "PBEsol": 1.76, "RPBE": 1.49}}, "segregation_energy_eV_negative_if_bound": {"r²SCAN": -1.5, "PBEsol": -1.51, "RPBE": -1.37}, "easiest_top_over_the_lowest_state_in_the_perfect_crystal_eV": {"r²SCAN": 0.16, "PBEsol": 0.25, "RPBE": 0.12}, "easiest_direction_less_the_perfect_crystal_eV": {"r²SCAN": 0.65, "PBEsol": 0.69, "RPBE": 0.62}, "agreement": "The methods agree on the sign. In r²SCAN, PBEsol and RPBE the activation energy is higher along the boundary. They span 0.07 eV, or 10% of the largest.", "with_the_segregation_energy_counted": {"about": "That difference plus the segregation energy is the change in the activation energy of the flux of N, while it's dilute and in equilibrium with the perfect crystal. A strongly bound one soon fills its sites, and then gains less.", "easiest_direction_less_the_perfect_crystal_eV": {"r²SCAN": -0.85, "PBEsol": -0.82, "RPBE": -0.75}, "agreement": "The methods agree on the sign. In r²SCAN, PBEsol and RPBE that flux has a lower activation energy along the boundary. They span 0.10 eV, or 12% of the largest."}, "log10_rates": {"about": "The common logarithm of (kT/h) exp(−E/kT), per second, with that activation energy as E. The prefactor is assumed, and entropies and correlation are left out, so it may be off by a few powers of ten.", "at_100_C": {"easiest direction": {"r²SCAN": -9.5, "PBEsol": -10.9, "RPBE": -7.2, "spread": 3.7}, "perfect crystal": {"r²SCAN": -0.8, "PBEsol": -1.4, "RPBE": 1.0, "spread": 2.4}}, "at_400_C": {"easiest direction": {"r²SCAN": 0.7, "PBEsol": -0.0, "RPBE": 2.0, "spread": 2.0}, "perfect crystal": {"r²SCAN": 5.6, "PBEsol": 5.2, "RPBE": 6.6, "spread": 1.4}}}}, "structures": {"of": "N as an interstitial, at the boundary, relaxed in r²SCAN", "cell_A": [[12.3917, 0.0, 0.0], [-6.1959, 10.7316, 0.0], [0.0, 0.0, 25.8435]], "boundary_at_z_A": 12.92, "symbols": "Ru Ru Ru Ru Ru Ru Ru Ru Ru Ru Ru Ru Ru Ru Ru Ru Ru Ru Ru Ru Ru Ru Ru Ru Ru Ru Ru Ru Ru Ru Ru Ru Ru Ru Ru Ru Ru Ru Ru Ru Ru Ru Ru Ru Ru Ru Ru Ru Ru Ru Ru Ru Ru Ru Ru Ru Ru Ru Ru Ru Ru Ru Ru Ru Ru Ru Ru Ru Ru Ru Ru Ru Ru Ru Ru Ru Ru Ru Ru Ru Ru Ru Ru Ru Ru Ru Ru Ru Ru Ru Ru Ru Ru Ru Ru Ru Ru Ru Ru Ru Ru Ru Ru Ru Ru Ru Ru Ru Ru Ru Ru Ru Ru Ru Ru Ru Ru Ru Ru Ru Ru Ru Ru Ru Ru Ru Ru Ru Ru Ru Ru Ru Ru Ru Ru Ru Ru Ru Ru Ru Ru Ru Ru Ru Ru Ru Ru Ru Ru Ru Ru Ru Ru Ru Ru Ru Ru Ru Ru Ru Ru Ru Ru Ru Ru Ru Ru Ru Ru Ru Ru Ru Ru Ru Ru Ru Ru Ru Ru Ru Ru Ru Ru Ru Ru Ru Ru Ru Ru Ru Ru Ru Ru Ru Ru Ru Ru Ru Ru Ru Ru Ru Ru Ru Ru Ru Ru Ru Ru Ru Ru Ru Ru Ru Ru Ru Ru Ru Ru Ru Ru Ru Ru Ru Ru Ru Ru Ru Ru Ru Ru Ru Ru Ru Ru Ru Ru Ru Ru Ru Ru Ru Ru Ru Ru Ru Ru Ru Ru Ru Ru Ru N", "lowest_form_A": [[2.06, 3.58, 1.09], [-0.6, 4.1, 1.16], [-2.34, 2.05, 1.16], [-3.25, 4.58, 1.16], [0.36, 1.55, 1.19], [1.16, 6.06, 1.19], [4.67, 3.12, 1.19], [-4.67, 3.12, 24.66], [-0.36, 1.55, 24.66], [-1.16, 6.06, 24.66], [2.34, 2.05, 24.69], [3.25, 4.58, 24.69], [0.6, 4.1, 24.69], [-2.06, 3.58, 24.75], [8.26, 7.15, 1.09], [5.6, 7.68, 1.16], [3.85, 5.62, 1.16], [2.94, 8.16, 1.16], [6.56, 5.12, 1.19], [7.35, 9.64, 1.19], [10.87, 6.7, 1.19], [1.52, 6.7, 24.66], [5.83, 5.12, 24.66], [5.04, 9.64, 24.66], [8.54, 5.62, 24.69], [9.45, 8.16, 24.69], [6.8, 7.68, 24.69], [4.13, 7.15, 24.75], [2.06, 10.73, 1.09], [-0.6, 11.26, 1.16], [-2.34, 9.2, 1.16], [-3.25, 11.74, 1.16], [0.36, 8.7, 1.19], [1.16, 13.22, 1.19], [4.67, 10.27, 1.19], [-4.67, 10.27, 24.66], [-0.36, 8.7, 24.66], [-1.16, 13.22, 24.66], [2.34, 9.2, 24.69], [3.25, 11.74, 24.69], [0.6, 11.26, 24.69], [-2.06, 10.73, 24.75], [-4.7, 4.08, 3.25], [-1.16, 1.05, 3.25], [-0.31, 5.63, 3.25], [3.24, 2.57, 3.25], [0.6, 3.09, 3.25], [2.38, 5.12, 3.25], [-2.06, 3.59, 3.3], [2.08, 3.61, 5.36], [-2.35, 2.07, 5.38], [-0.58, 4.12, 5.38], [-3.23, 4.63, 5.38], [0.32, 1.56, 5.38], [1.19, 6.15, 5.39], [4.74, 3.1, 5.38], [-0.28, 5.67, 7.52], [-1.16, 1.07, 7.51], [-4.69, 4.13, 7.53], [2.38, 5.15, 7.54], [0.61, 3.12, 7.53], [3.27, 2.6, 7.53], [-2.04, 3.62, 7.55], [2.1, 3.63, 9.61], [-3.2, 4.66, 9.66], [-0.57, 4.14, 9.66], [-2.35, 2.1, 9.66], [4.74, 3.14, 9.66], [1.2, 6.17, 9.67], [0.32, 1.61, 9.62], [-0.33, 5.69, 11.73], [-1.14, 1.17, 11.73], [-4.63, 4.11, 11.73], [0.61, 3.12, 11.75], [2.37, 5.15, 11.76], [3.29, 2.64, 11.77], [-2.02, 3.61, 11.83], [2.04, 3.51, 14.02], [-2.4, 5.06, 14.08], [-3.28, 2.52, 14.09], [-0.62, 2.98, 14.06], [4.63, 3.95, 14.09], [0.34, 5.54, 14.11], [1.13, 0.99, 14.15], [-0.34, 1.48, 16.18], [-1.2, 6.06, 16.18], [-4.74, 3.03, 16.18], [3.21, 4.55, 16.17], [0.56, 4.02, 16.18], [2.33, 1.99, 16.18], [-2.09, 3.52, 16.22], [2.04, 3.53, 18.29], [-3.27, 2.52, 18.31], [-0.61, 3.02, 18.31], [-2.38, 5.06, 18.3], [1.15, 0.98, 18.33], [0.28, 5.58, 18.32], [4.69, 4.04, 18.32], [-1.19, 6.1, 20.46], [-0.32, 1.51, 20.46], [-4.73, 3.04, 20.45], [3.23, 4.57, 20.47], [0.58, 4.06, 20.47], [2.35, 2.02, 20.47], [-2.08, 3.55, 20.48], [2.06, 3.56, 22.55], [-3.25, 2.54, 22.59], [-0.6, 3.06, 22.59], [-2.38, 5.09, 22.59], [0.31, 5.61, 22.59], [1.16, 1.03, 22.59], [4.7, 4.06, 22.59], [1.49, 7.66, 3.25], [5.03, 4.63, 3.25], [5.89, 9.21, 3.25], [9.44, 6.14, 3.25], [6.8, 6.67, 3.25], [8.57, 8.7, 3.25], [4.14, 7.17, 3.3], [8.28, 7.18, 5.36], [3.85, 5.65, 5.38], [5.62, 7.69, 5.38], [2.97, 8.2, 5.38], [6.51, 5.14, 5.39], [7.39, 9.73, 5.38], [10.93, 6.68, 5.38], [5.92, 9.24, 7.52], [5.04, 4.65, 7.53], [1.5, 7.7, 7.53], [8.58, 8.72, 7.52], [6.81, 6.69, 7.53], [9.46, 6.18, 7.54], [4.16, 7.2, 7.56], [8.3, 7.2, 9.62], [3.0, 8.24, 9.66], [5.64, 7.72, 9.67], [3.86, 5.68, 9.67], [10.94, 6.72, 9.65], [7.41, 9.76, 9.61], [6.54, 5.17, 9.66], [5.91, 9.26, 11.7], [5.09, 4.74, 11.75], [1.57, 7.67, 11.74], [6.82, 6.67, 11.76], [8.63, 8.71, 11.71], [9.48, 6.23, 11.77], [4.18, 7.21, 11.83], [8.26, 7.05, 14.04], [3.8, 8.64, 14.1], [2.92, 6.1, 14.09], [5.56, 6.56, 14.07], [10.83, 7.54, 14.1], [6.38, 9.05, 14.22], [7.31, 4.59, 14.12], [5.84, 5.05, 16.19], [4.96, 9.65, 16.23], [1.45, 6.6, 16.17], [9.41, 8.12, 16.19], [6.75, 7.57, 16.23], [8.53, 5.57, 16.19], [4.1, 7.1, 16.23], [8.24, 7.11, 18.32], [2.93, 6.09, 18.31], [5.58, 6.6, 18.32], [3.8, 8.64, 18.31], [7.35, 4.56, 18.32], [6.47, 9.15, 18.34], [10.89, 7.61, 18.32], [5.0, 9.68, 20.46], [5.88, 5.08, 20.46], [1.46, 6.62, 20.45], [9.43, 8.15, 20.47], [6.77, 7.63, 20.47], [8.54, 5.59, 20.47], [4.11, 7.13, 20.49], [8.25, 7.14, 22.55], [2.95, 6.11, 22.59], [5.6, 6.64, 22.59], [3.82, 8.67, 22.59], [6.5, 9.18, 22.59], [7.36, 4.6, 22.59], [10.9, 7.63, 22.59], [-4.7, 11.24, 3.25], [-1.16, 8.21, 3.25], [-0.31, 12.79, 3.25], [3.24, 9.72, 3.26], [0.6, 10.24, 3.25], [2.38, 12.27, 3.25], [-2.06, 10.75, 3.29], [2.08, 10.76, 5.36], [-2.34, 9.22, 5.38], [-0.57, 11.27, 5.37], [-3.22, 11.78, 5.37], [0.32, 8.72, 5.39], [1.19, 13.31, 5.39], [4.73, 10.25, 5.38], [-0.28, 12.82, 7.52], [-1.15, 8.23, 7.52], [-4.69, 11.29, 7.51], [2.38, 12.3, 7.54], [0.62, 10.27, 7.54], [3.27, 9.75, 7.54], [-2.03, 10.77, 7.53], [2.1, 10.78, 9.62], [-3.18, 11.83, 9.62], [-0.56, 11.29, 9.66], [-2.33, 9.26, 9.65], [4.74, 10.29, 9.66], [1.2, 13.33, 9.66], [0.35, 8.74, 9.67], [-0.32, 12.84, 11.73], [-1.12, 8.31, 11.74], [-4.65, 11.42, 11.62], [0.62, 10.28, 11.77], [2.37, 12.31, 11.76], [3.31, 9.78, 11.78], [-1.98, 10.79, 11.8], [2.06, 10.68, 14.02], [-2.36, 12.22, 14.08], [-3.23, 9.63, 14.13], [-0.65, 10.13, 14.07], [4.62, 11.13, 14.11], [0.32, 12.69, 14.12], [1.11, 8.17, 14.12], [-0.35, 8.63, 16.2], [-1.2, 13.22, 16.18], [-4.74, 10.16, 16.23], [3.21, 11.71, 16.18], [0.56, 11.17, 16.19], [2.32, 9.15, 16.18], [-2.09, 10.68, 16.23], [2.04, 10.69, 18.29], [-3.26, 9.66, 18.32], [-0.62, 10.18, 18.31], [-2.39, 12.22, 18.32], [1.15, 8.14, 18.32], [0.28, 12.73, 18.32], [4.69, 11.2, 18.34], [-1.19, 13.26, 20.46], [-0.32, 8.66, 20.46], [-4.73, 10.2, 20.47], [3.23, 11.73, 20.47], [0.58, 11.21, 20.47], [2.34, 9.17, 20.47], [-2.08, 10.7, 20.48], [2.06, 10.72, 22.55], [-3.24, 9.69, 22.59], [-0.6, 10.22, 22.59], [-2.38, 12.24, 22.59], [0.31, 12.76, 22.59], [1.16, 8.18, 22.59], [4.7, 11.21, 22.59], [1.35, -0.77, 12.92]], "top_of_the_easiest_route_A": [[2.06, 3.58, 1.09], [-0.6, 4.1, 1.16], [-2.34, 2.05, 1.16], [-3.25, 4.58, 1.16], [0.36, 1.55, 1.19], [1.16, 6.06, 1.19], [4.67, 3.12, 1.19], [-4.67, 3.12, 24.66], [-0.36, 1.55, 24.66], [-1.16, 6.06, 24.66], [2.34, 2.05, 24.69], [3.25, 4.58, 24.69], [0.6, 4.1, 24.69], [-2.06, 3.58, 24.75], [8.26, 7.15, 1.09], [5.6, 7.68, 1.16], [3.85, 5.62, 1.16], [2.94, 8.16, 1.16], [6.56, 5.12, 1.19], [7.35, 9.64, 1.19], [10.87, 6.7, 1.19], [1.52, 6.7, 24.66], [5.83, 5.12, 24.66], [5.04, 9.64, 24.66], [8.54, 5.62, 24.69], [9.45, 8.16, 24.69], [6.8, 7.68, 24.69], [4.13, 7.15, 24.75], [2.06, 10.73, 1.09], [-0.6, 11.26, 1.16], [-2.34, 9.2, 1.16], [-3.25, 11.74, 1.16], [0.36, 8.7, 1.19], [1.16, 13.22, 1.19], [4.67, 10.27, 1.19], [-4.67, 10.27, 24.66], [-0.36, 8.7, 24.66], [-1.16, 13.22, 24.66], [2.34, 9.2, 24.69], [3.25, 11.74, 24.69], [0.6, 11.26, 24.69], [-2.06, 10.73, 24.75], [-4.71, 4.06, 3.25], [-1.17, 1.02, 3.25], [-0.32, 5.6, 3.25], [3.24, 2.53, 3.25], [0.59, 3.06, 3.25], [2.37, 5.09, 3.25], [-2.07, 3.56, 3.29], [2.06, 3.54, 5.35], [-2.36, 2.01, 5.37], [-0.6, 4.05, 5.37], [-3.25, 4.56, 5.37], [0.3, 1.49, 5.38], [1.18, 6.09, 5.38], [4.72, 3.03, 5.38], [-0.3, 5.57, 7.51], [-1.19, 0.96, 7.51], [-4.72, 4.03, 7.52], [2.36, 5.05, 7.53], [0.58, 3.01, 7.52], [3.24, 2.5, 7.52], [-2.08, 3.52, 7.54], [2.05, 3.49, 9.59], [-3.25, 4.53, 9.66], [-0.62, 4.03, 9.61], [-2.37, 1.98, 9.65], [4.75, 3.02, 9.6], [1.17, 6.02, 9.67], [0.3, 1.44, 9.61], [-0.38, 5.53, 11.73], [-1.19, 0.93, 11.7], [-4.7, 3.94, 11.74], [0.4, 2.9, 11.67], [2.35, 5.01, 11.79], [3.37, 2.34, 11.62], [-2.09, 3.53, 11.84], [2.04, 3.81, 14.29], [-2.33, 5.18, 14.08], [-3.26, 2.65, 14.07], [-0.63, 3.15, 14.14], [4.71, 4.16, 14.14], [0.33, 5.72, 14.14], [1.16, 1.19, 14.1], [-0.31, 1.61, 16.19], [-1.18, 6.2, 16.2], [-4.71, 3.16, 16.19], [3.29, 4.72, 16.27], [0.55, 4.18, 16.25], [2.38, 2.12, 16.23], [-2.08, 3.65, 16.24], [2.07, 3.64, 18.32], [-3.25, 2.61, 18.31], [-0.6, 3.12, 18.33], [-2.36, 5.17, 18.32], [1.18, 1.09, 18.33], [0.3, 5.69, 18.34], [4.74, 4.13, 18.35], [-1.18, 6.17, 20.46], [-0.3, 1.57, 20.46], [-4.72, 3.11, 20.46], [3.25, 4.64, 20.48], [0.59, 4.13, 20.47], [2.36, 2.08, 20.48], [-2.07, 3.61, 20.49], [2.07, 3.6, 22.55], [-3.24, 2.57, 22.59], [-0.59, 3.09, 22.6], [-2.37, 5.12, 22.59], [0.31, 5.64, 22.6], [1.17, 1.06, 22.59], [4.71, 4.09, 22.59], [1.48, 7.63, 3.25], [5.02, 4.6, 3.25], [5.88, 9.18, 3.25], [9.43, 6.11, 3.25], [6.79, 6.64, 3.25], [8.56, 8.66, 3.25], [4.13, 7.14, 3.29], [8.26, 7.12, 5.36], [3.83, 5.59, 5.38], [5.6, 7.62, 5.38], [2.95, 8.14, 5.38], [6.5, 5.07, 5.38], [7.37, 9.66, 5.38], [10.91, 6.61, 5.39], [5.89, 9.14, 7.52], [5.01, 4.56, 7.5], [1.47, 7.6, 7.53], [8.56, 8.63, 7.53], [6.79, 6.59, 7.53], [9.43, 6.08, 7.53], [4.12, 7.09, 7.56], [8.25, 7.09, 9.62], [2.95, 8.09, 9.67], [5.6, 7.57, 9.65], [3.82, 5.54, 9.67], [10.9, 6.58, 9.66], [7.36, 9.61, 9.65], [6.51, 5.04, 9.65], [5.82, 9.08, 11.73], [5.05, 4.55, 11.72], [1.52, 7.49, 11.76], [6.8, 6.53, 11.78], [8.54, 8.62, 11.76], [9.43, 6.07, 11.75], [4.11, 7.06, 11.82], [8.24, 7.22, 14.02], [3.87, 8.76, 14.08], [2.96, 6.23, 14.1], [5.6, 6.72, 14.08], [10.87, 7.71, 14.13], [6.56, 9.31, 14.1], [7.35, 4.76, 14.11], [5.9, 5.19, 16.19], [5.03, 9.78, 16.18], [1.49, 6.74, 16.2], [9.43, 8.26, 16.19], [6.79, 7.74, 16.17], [8.57, 5.7, 16.18], [4.14, 7.24, 16.23], [8.26, 7.21, 18.29], [2.96, 6.21, 18.33], [5.61, 6.71, 18.31], [3.84, 8.75, 18.31], [7.38, 4.66, 18.32], [6.5, 9.26, 18.32], [10.91, 7.72, 18.32], [5.02, 9.74, 20.46], [5.9, 5.15, 20.46], [1.48, 6.69, 20.48], [9.44, 8.22, 20.47], [6.79, 7.7, 20.47], [8.56, 5.66, 20.47], [4.14, 7.19, 20.49], [8.26, 7.17, 22.55], [2.96, 6.15, 22.59], [5.61, 6.67, 22.59], [3.83, 8.7, 22.59], [6.51, 9.22, 22.59], [7.37, 4.63, 22.59], [10.9, 7.67, 22.59], [-4.71, 11.21, 3.25], [-1.17, 8.18, 3.25], [-0.32, 12.76, 3.25], [3.24, 9.69, 3.25], [0.59, 10.21, 3.25], [2.37, 12.24, 3.25], [-2.07, 10.71, 3.29], [2.06, 10.7, 5.36], [-2.36, 9.16, 5.37], [-0.59, 11.2, 5.37], [-3.24, 11.72, 5.37], [0.3, 8.65, 5.38], [1.18, 13.24, 5.38], [4.71, 10.18, 5.38], [-0.3, 12.71, 7.51], [-1.18, 8.12, 7.52], [-4.72, 11.17, 7.5], [2.36, 12.2, 7.53], [0.59, 10.16, 7.53], [3.24, 9.65, 7.53], [-2.06, 10.66, 7.54], [2.06, 10.66, 9.62], [-3.24, 11.65, 9.61], [-0.58, 11.15, 9.64], [-2.36, 9.12, 9.66], [4.7, 10.14, 9.65], [1.18, 13.19, 9.65], [0.32, 8.61, 9.66], [-0.34, 12.68, 11.71], [-1.16, 8.12, 11.72], [-4.68, 11.09, 11.7], [0.61, 10.12, 11.78], [2.36, 12.2, 11.77], [3.23, 9.63, 11.75], [-2.07, 10.62, 11.82], [2.06, 10.79, 14.02], [-2.3, 12.32, 14.1], [-3.26, 9.8, 14.07], [-0.59, 10.3, 14.09], [4.68, 11.3, 14.12], [0.36, 12.85, 14.11], [1.15, 8.33, 14.1], [-0.31, 8.76, 16.18], [-1.17, 13.35, 16.19], [-4.7, 10.33, 16.19], [3.24, 11.83, 16.19], [0.6, 11.31, 16.18], [2.38, 9.27, 16.18], [-2.07, 10.8, 16.23], [2.07, 10.78, 18.29], [-3.24, 9.77, 18.31], [-0.59, 10.28, 18.31], [-2.35, 12.32, 18.32], [1.18, 8.24, 18.32], [0.3, 12.83, 18.32], [4.72, 11.3, 18.32], [-1.17, 13.32, 20.46], [-0.3, 8.73, 20.46], [-4.72, 10.26, 20.46], [3.24, 11.79, 20.47], [0.59, 11.28, 20.47], [2.36, 9.24, 20.47], [-2.06, 10.77, 20.48], [2.06, 10.75, 22.55], [-3.24, 9.72, 22.59], [-0.59, 10.25, 22.59], [-2.37, 12.28, 22.59], [0.32, 12.79, 22.59], [1.17, 8.21, 22.59], [4.71, 11.24, 22.59], [1.95, 2.85, 12.72]]}, "run_times": ["search for forms and paths on the learned potential PET-MAD, 15 runs (96 to 253 atoms): 2 to 694 s each on 8 vCPUs (AMD EPYC, Intel Xeon).", "search for forms and paths on the learned potential PET-MAD (253 atoms): 3,557 s on 16 vCPUs (AMD EPYC).", "r²SCAN relaxations of forms, paths and saddles in the DFT code, 10 runs (252 to 253 atoms): 319 to 4,199 s each on 32 vCPUs (AMD EPYC, Intel Xeon).", "r²SCAN single point, with a search for lower electronic states, in the DFT code, 8 runs (252 to 253 atoms): 99 to 108 s each on one H100.", "PBEsol stresses of the perfect crystal, for its lattice, in the DFT code (2 atoms): 13 s on 16 vCPUs (AMD EPYC).", "PBEsol single point, with a search for lower electronic states, in the DFT code, 4 runs (252 to 253 atoms): 52 to 62 s each on one H100.", "RPBE stresses of the perfect crystal, for its lattice, in the DFT code (2 atoms): 13 s on 16 vCPUs (AMD EPYC).", "RPBE single point, with a search for lower electronic states, in the DFT code, 4 runs (252 to 253 atoms): 55 to 66 s each on one H100.", "r²SCAN relaxations of forms, paths and saddles in the DFT code, 5 runs (96 to 97 atoms): 153 to 1,008 s each on 8 vCPUs (AMD EPYC).", "r²SCAN single point, with a search for lower electronic states, in the DFT code, 4 runs (96 to 97 atoms): 584 to 807 s each on 8 vCPUs (AMD EPYC).", "PBEsol single point, with a search for lower electronic states, in the DFT code, 4 runs (96 to 97 atoms): 351 to 420 s each on 8 vCPUs (AMD EPYC).", "RPBE single point, with a search for lower electronic states, in the DFT code, 4 runs (96 to 97 atoms): 338 to 365 s each on 8 vCPUs (AMD EPYC)."]}